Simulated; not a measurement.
{"subject": "Segregation of Ge to the Σ13 (31-40)[0001] symmetric tilt boundary of Ru (hcp)", "series": ["Guests at the Σ13 (31-40)[0001] symmetric tilt boundary of Ru (hcp), in which the guest changes", "Ge at the grain boundaries of Ru (hcp), in which the boundary changes", "Ge at the Σ13 (31-40)[0001] symmetric tilt boundary of hcp metals, in which the host changes"], "method": "Plane-wave PAW r²SCAN, at a cutoff of 450 eV, with no spin–orbit coupling, zero-point energy or entropy. The periodic cell has 144 sites and one guest for every 0.83 nm² of the boundary, 8.5 Å from its images. Its size is fixed, and its second boundary, whose atoms are held, is 12.0 Å away. The learned potential PET-MAD proposed forms at the boundary from 26 starts. r²SCAN relaxed 6 of those forms, mostly the likeliest to be lowest. The perfect crystal, in a cell of 96 sites, was searched likewise. The starts had the guest both on sites and in holes, and an atom that it replaces goes to the perfect crystal. A guest beside a vacancy wasn't tried, and a large one may lie lower there. Relaxations ran to 0.015 eV/Å, looser than the program's default, on 5 k-points with a Gaussian smearing of 0.25 eV. Each energy is a single point on 30 k-points, at a smearing of 0.15 eV, with a search for lower electronic states, extrapolated to no smearing. In those the program solves a few k-points and interpolates to the rest, which isn't its default, and the search's trials take a coarser mesh. The other cells' meshes are about as dense. The other methods are such single points on r²SCAN's lowest structures, scaled to their own volume of Ru: PBEsol (360 eV, lengths × 0.9954) and RPBE (360 eV, lengths × 1.0116). Neighbours are an element's atoms up to 1.25 times as far as its nearest. A segregation energy is a form's energy less that of the guest's lowest form in the perfect crystal, so a negative one means that the boundary binds it. Whether the guest would dissolve or precipitate isn't tested.", "known_errors": "In our tests on 14 cases in metals, twice the area moved the lowest segregation energy by 0.04 eV on average (6% of the mean size, and at most 0.20 eV), and the change in the work of separation by 0.05 eV on average (5% of the mean size, and at most 0.39 eV). Harder searches on other potentials found a form over 0.05 eV lower, in the bulk or at the boundary, in none of 40 random cases, and on the faces in 1 of 40.", "lab_check": "This sort missed its lab check, of segregation energies in metals. Differences between guests' enthalpies in one metal were off by 0.43 eV, or 139% of their measured size. The median of three of our higher-energy boundaries stood for a polycrystal. Ours is the lowest site's energy at 0 K, while a measurement is made hot, and averages over many sites.", "clean_boundary": {"method": "r²SCAN", "crystal": "hcp", "sigma": 13, "disorientation_deg": 27.8, "work_of_separation_J_m2": 5.06, "roomiest_hole_radius_A": 1.99, "roomiest_hole_radius_in_the_bulk_A": 1.89, "repeat_in_coincidence_cells": 1, "found_by": "A search of 13,219 trials on interatomic potentials, ranked by the learned PET-MAD, varied the grains' slide, the boundary's number of atoms and its repeat, at the crystal's composition. r²SCAN relaxed the lowest candidates, and this is the lowest of those that ended soundly, or the simplest that ties with it."}, "in_the_perfect_crystal": [{"form": "in place of Ru", "r²SCAN": {"site_without_the_guest": {"neighbours": "12 Ru at a mean 2.67 Å", "Voronoi_volume_A3": 13.5}, "guest_to_neighbours_A": {"Ru": [2.66, 2.66, 2.66, 2.66, 2.66, 2.66, 2.73, 2.73, 2.73, 2.73, 2.73, 2.73]}, "guest_Voronoi_volume_A3": 13.9, "largest_move_of_the_host_A": 0.03, "guest_Bader_charge_e": 0.19}}], "at_the_boundary": [{"form": "in place of Ru, 0.6 Å from the plane", "such_places_per_nm2": 4.81, "r²SCAN": {"site_without_the_guest": {"neighbours": "9 Ru at a mean 2.60 Å", "Voronoi_volume_A3": 13.9}, "guest_to_neighbours_A": {"Ru": [2.41, 2.51, 2.53, 2.57, 2.57, 2.57, 2.61, 2.61, 2.7]}, "guest_Voronoi_volume_A3": 13.8, "largest_move_of_the_host_A": 0.2, "guest_Bader_charge_e": 0.18, "segregation_energy_eV": -1.3}}, {"form": "in place of Ru, 1.8 Å from the plane (the tightest site)", "such_places_per_nm2": 4.81, "r²SCAN": {"site_without_the_guest": {"neighbours": "11 Ru at a mean 2.64 Å", "Voronoi_volume_A3": 13.3}, "guest_to_neighbours_A": {"Ru": [2.4, 2.53, 2.53, 2.58, 2.58, 2.65, 2.77, 2.77, 2.8, 2.8, 2.9]}, "guest_Voronoi_volume_A3": 13.6, "largest_move_of_the_host_A": 0.09, "guest_Bader_charge_e": 0.23, "segregation_energy_eV": -0.79}}, {"form": "in place of Ru, 0.7 Å from the plane", "such_places_per_nm2": 4.81, "r²SCAN": {"site_without_the_guest": {"neighbours": "11 Ru at a mean 2.66 Å", "Voronoi_volume_A3": 13.8}, "guest_to_neighbours_A": {"Ru": [2.59, 2.59, 2.61, 2.61, 2.67, 2.67, 2.7, 2.75, 2.78, 2.78, 2.78]}, "guest_Voronoi_volume_A3": 14.1, "largest_move_of_the_host_A": 0.07, "guest_Bader_charge_e": 0.16, "segregation_energy_eV": -0.67}}, {"form": "in place of Ru, 0.9 Å from the plane", "such_places_per_nm2": 4.81, "r²SCAN": {"site_without_the_guest": {"neighbours": "11 Ru at a mean 2.75 Å", "Voronoi_volume_A3": 14.9}, "guest_to_neighbours_A": {"Ru": [2.45, 2.58, 2.58, 2.75, 2.75, 2.77, 2.8, 2.87, 2.87, 2.89, 3.0, 3.07]}, "guest_Voronoi_volume_A3": 14.9, "largest_move_of_the_host_A": 0.07, "guest_Bader_charge_e": 0.15, "segregation_energy_eV": -0.59}}, {"form": "in place of Ru, 1.0 Å from the plane (the roomiest site)", "such_places_per_nm2": 4.81, "r²SCAN": {"site_without_the_guest": {"neighbours": "13 Ru at a mean 2.85 Å", "Voronoi_volume_A3": 15.9}, "guest_to_neighbours_A": {"Ru": [2.63, 2.67, 2.73, 2.74, 2.78, 2.78, 2.8, 2.89, 2.9, 2.98, 3.03, 3.16, 3.16]}, "guest_Voronoi_volume_A3": 16.1, "largest_move_of_the_host_A": 0.08, "guest_Bader_charge_e": 0.17, "segregation_energy_eV": -0.44}}, {"form": "in place of Ru, 2.5 Å from the plane", "such_places_per_nm2": 4.81, "r²SCAN": {"site_without_the_guest": {"neighbours": "11 Ru at a mean 2.68 Å", "Voronoi_volume_A3": 14.3}, "guest_to_neighbours_A": {"Ru": [2.52, 2.64, 2.64, 2.65, 2.7, 2.7, 2.78, 2.79, 2.79, 2.79, 2.8]}, "guest_Voronoi_volume_A3": 14.8, "largest_move_of_the_host_A": 0.11, "guest_Bader_charge_e": 0.21, "segregation_energy_eV": -0.33}}], "lowest_form": {"segregation_energy_eV": {"r²SCAN": -1.3, "PBEsol": -1.32, "RPBE": -1.19}, "agreement": "The methods agree on the sign. In r²SCAN, PBEsol and RPBE the boundary binds the guest. They span 0.13 eV, or 10% of the largest."}, "cohesion": {"method": "The cell is parted at the weakest cut that was found for the clean boundary (others may be as weak) by 13 Å of vacuum, with a dipole correction, and relaxed. The change in the work of separation is the guest's energy on the faces less that in its lowest form at the boundary (Rice and Wang's measure), so a positive one strengthens it and a negative one embrittles it. This is ideal brittle parting, with no plasticity, and it matters only as far as the guest gathers there. r²SCAN relaxed 3 of the potential's forms on the faces.", "lab_check": "This sort passed its lab check, of the sign of a guest's effect on cohesion in metals. Most of those measurements are loose, and the size of the change is unchecked.", "doubts": ["Some of these results are doubtful; see the notes after them."], "with_the_guest_in_its_lowest_form_on_or_just_under_either_face": {"form": "added, 0.5 Å beyond the outermost plane of a face", "r²SCAN": {"guest_to_neighbours_A": {"Ru": [2.6, 2.61, 2.62, 2.63, 2.65, 2.66, 2.71]}, "largest_move_of_the_host_A": 0.08, "guest_Bader_charge_e": 0.02, "change_in_work_function_eV": 0.14, "segregation_energy_eV": -2.43}, "change_in_work_of_separation_eV_per_guest": {"r²SCAN": -1.13, "PBEsol": -1.18, "RPBE": -1.04}, "at_this_coverage": {"r²SCAN": {"J_m2": -0.22, "percent_of_the_clean_work": -4.3}}, "agreement": "The methods agree on the sign. In r²SCAN, PBEsol and RPBE it lowers the work of separation of the boundary. They span 0.14 eV, or 12% of the largest."}, "with_the_guest_left_where_that_cut_finds_it": {"form": "in place of Ru, in the outermost plane of a face", "r²SCAN": {"site_without_the_guest": {"neighbours": "5 Ru at a mean 2.56 Å"}, "guest_to_neighbours_A": {"Ru": [2.53, 2.55, 2.56, 2.57, 2.59]}, "largest_move_of_the_host_A": 0.11, "guest_Bader_charge_e": 0.06, "change_in_work_function_eV": 0.11, "segregation_energy_eV": -2.3}, "change_in_work_of_separation_eV_per_guest": {"r²SCAN": -0.99, "PBEsol": -0.98, "RPBE": -0.87}, "at_this_coverage": {"r²SCAN": {"J_m2": -0.19, "percent_of_the_clean_work": -3.8}}, "agreement": "The methods agree on the sign. In r²SCAN, PBEsol and RPBE it lowers the work of this parting, which isn't the easiest. They span 0.12 eV, or 12% of the largest."}, "notes_on_the_results": {"doubts": ["In r²SCAN and RPBE, on the faces, the cell without the guest is magnetic, which may be an artefact."]}}, "structure": {"about": "The lowest form at the boundary, relaxed in r²SCAN, in Å, from the guest outwards. The boundary is normal to z.", "cell": [[8.525, 0.0, 0.0], [4.262, 9.75, 0.0], [0.0, 0.0, 23.99]], "atoms": "Ge 0.00 0.00 0.00; Ru 0.00 0.58 2.34; Ru 0.00 0.83 -2.37; Ru 0.00 -1.95 -1.61; Ru -2.17 -0.37 -1.32; Ru 2.17 -0.37 -1.32; Ru 0.00 2.57 -0.07; Ru -2.17 -0.67 1.29; Ru 2.17 -0.67 1.29; Ru 0.00 -2.22 1.54; Ru -2.17 2.02 1.66; Ru 2.17 2.02 1.66; Ru -2.12 2.26 -1.81; Ru 2.12 2.26 -1.81; Ru 2.17 -2.99 -0.31; Ru -2.17 -2.99 -0.31; Ru 0.00 3.11 2.85; Ru 4.26 0.23 0.05; Ru 0.00 -1.09 -4.20; Ru 0.00 -1.37 4.16; Ru -2.12 0.12 3.84; Ru 2.12 0.12 3.84; Ru -2.14 -2.24 -3.12; Ru 2.14 -2.24 -3.12; Ru -2.13 0.41 -3.88; Ru 2.13 0.41 -3.88; Ru 0.00 3.39 -2.92; Ru -2.13 -2.54 3.13; Ru 2.13 -2.54 3.13; Ru 0.00 -4.47 -1.18; Ru 2.12 4.13 -0.02; Ru -2.12 4.13 -0.02; Ru 0.00 -4.64 1.20; Ru -4.26 -1.88 -1.59; Ru 4.26 0.52 2.45; Ru 4.26 0.83 -2.41; Ru -4.26 -2.16 1.52; Ru 4.26 2.66 -0.18; Ru 0.00 1.23 4.92; Ru 0.00 1.53 -4.96; Ru 0.00 -3.69 -3.68; Ru 0.00 -3.97 3.67; Ru 2.13 2.72 4.38; Ru -2.13 2.72 4.38; Ru -2.13 4.62 2.60; Ru 2.13 4.62 2.60; Ru 2.13 3.02 -4.43; Ru -2.13 3.02 -4.43; Ru -2.13 -4.84 -2.59; Ru 2.13 -4.84 -2.59; Ru 4.26 3.10 2.88; Ru -4.26 -1.09 -4.22; Ru -4.26 -1.38 4.21; Ru 4.26 3.40 -2.93; Ru 2.13 -1.48 -5.73; Ru -2.13 -1.48 -5.73; Ru -4.26 -4.48 -1.18; Ru 2.12 -1.78 5.70; Ru -2.12 -1.78 5.70; Ru -4.26 -4.60 1.19; Ru 4.26 1.24 4.95; Ru 0.00 3.85 5.50; Ru -4.26 -3.70 -3.68; Ru 4.26 1.54 -4.98; Ru 0.00 -0.35 -6.82; Ru 0.00 -0.66 6.80; Ru -2.13 0.84 6.44; Ru 2.13 0.84 6.44; Ru -4.26 -3.98 3.69; Ru 0.00 4.15 -5.53; Ru 2.13 1.16 -6.49; Ru -2.13 1.16 -6.49; Ru -2.13 -4.09 -5.18; Ru 2.13 -4.09 -5.18; Ru 0.00 -2.96 -6.28; Ru 0.00 -3.27 6.25; Ru -2.13 -4.40 5.17; Ru 2.13 -4.40 5.17; Ru 0.00 1.96 7.54; Ru 0.00 2.29 -7.60; Ru 4.26 3.84 5.50; Ru -4.26 -0.35 -6.82; Ru -4.26 -0.67 6.81; Ru -2.13 3.45 7.01; Ru 2.13 3.45 7.01; Ru 4.26 4.15 -5.53; Ru -4.26 -2.96 -6.27; Ru -4.26 -3.28 6.26; Ru -2.13 3.75 -7.03; Ru 2.13 3.75 -7.03; Ru -2.13 -0.75 -8.32; Ru 2.13 -0.75 -8.32; Ru -2.13 -1.08 8.30; Ru 2.13 -1.08 8.30; Ru -2.13 -3.34 -7.78; Ru 2.13 -3.34 -7.78; Ru -2.13 -3.68 7.77; Ru 2.13 -3.68 7.77; Ru 4.26 1.96 7.55; Ru 4.26 2.29 -7.60; Ru 0.00 -2.19 -8.87; Ru 0.00 -2.55 8.89; Ru 0.00 4.57 8.10; Ru 0.00 0.05 9.39; Ru 0.00 0.42 -9.40; Ru 2.13 1.55 9.05; Ru -2.13 1.55 9.05; Ru 0.00 -4.86 -8.12; Ru 2.13 1.94 -9.13; Ru -2.13 1.94 -9.13; Ru -4.26 -2.19 -8.87; Ru -4.26 -2.55 8.89; Ru 4.26 4.58 8.10; Ru 4.26 0.05 9.39; Ru 4.26 0.42 -9.40; Ru -4.26 -4.86 -8.12; Ru 0.00 2.70 10.15; Ru 2.13 4.15 9.59; Ru -2.13 4.15 9.59; Ru 2.13 4.53 -9.54; Ru -2.13 4.53 -9.54; Ru 0.00 3.06 -10.38; Ru 2.13 -0.12 -10.79; Ru -2.13 -0.12 -10.79; Ru 2.13 -2.56 -10.49; Ru -2.13 -2.56 -10.49; Ru 2.13 -0.35 10.81; Ru -2.13 -0.35 10.81; Ru 2.13 -2.93 10.42; Ru -2.13 -2.93 10.42; Ru 4.26 2.70 10.15; Ru 0.00 -4.05 -10.69; Ru 0.00 -4.45 10.67; Ru 4.26 3.06 -10.38; Ru 0.00 -1.82 11.65; Ru 0.00 0.83 11.96; Ru 2.13 2.31 11.76; Ru -2.13 2.31 11.76; Ru -4.26 -4.05 -10.69; Ru -4.26 -4.45 10.67; Ru -4.26 -1.82 11.65; Ru 4.26 0.83 11.96; Ru 2.13 4.75 -11.92; Ru -2.13 4.75 -11.92"}, "run_times": ["relaxations with the learned potential PET-MAD, which propose the guest's sites, 3 runs (96 to 144 atoms): 100 to 161 s each on 16 vCPUs (AMD EPYC, Intel Xeon).", "r²SCAN relaxation, 11 runs (96 to 144 atoms): 79 to 2,057 s each on 8 vCPUs (AMD EPYC, AMD EPYC 9755, Intel Xeon).", "r²SCAN single point, with a search for lower electronic states, in the DFT code, 2 runs (96 atoms): 659 to 893 s each on 8 vCPUs (AMD EPYC).", "PBEsol stresses of the perfect crystal, for its lattice, in the DFT code (2 atoms): 13 s on 16 vCPUs (AMD EPYC).", "PBEsol single point, with a search for lower electronic states, in the DFT code, 2 runs (96 atoms): 295 to 774 s each on 8 vCPUs (AMD EPYC, Intel Xeon).", "RPBE stresses of the perfect crystal, for its lattice, in the DFT code (2 atoms): 13 s on 16 vCPUs (AMD EPYC).", "RPBE single point, with a search for lower electronic states, in the DFT code, 2 runs (96 atoms): 255 to 1,174 s each on 8 vCPUs (AMD EPYC, Intel Xeon).", "r²SCAN single point, with a search for lower electronic states, in the DFT code (144 atoms): 950 s on 16 vCPUs (Intel Xeon).", "r²SCAN single point, with a search for lower electronic states, in the DFT code, 8 runs (144 to 145 atoms): 48 to 245 s each on one H100.", "PBEsol single point, with a search for lower electronic states, in the DFT code, 3 runs (144 to 145 atoms): 24 to 47 s each on one H100.", "PBEsol single point, with a search for lower electronic states, in the DFT code, 2 runs (144 atoms): 25 to 36 s each on one H200.", "RPBE single point, with a search for lower electronic states, in the DFT code, 3 runs (144 to 145 atoms): 29 to 99 s each on one H100.", "RPBE single point, with a search for lower electronic states, in the DFT code, 2 runs (144 atoms): 23 to 73 s each on one H200.", "r²SCAN relaxation (144 atoms): 37 s on one H200.", "r²SCAN relaxation, 4 runs (144 to 145 atoms): 35 to 53 s each on one H100.", "r²SCAN relaxation (144 atoms): 1,859 s on 16 vCPUs (AMD EPYC).", "r²SCAN single point, with a search for lower electronic states, in the DFT code (144 atoms): 160 s on one H200."]}